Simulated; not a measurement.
{"series": "Thermal ALD from Ru(Me-amd)2(CO)2 and O3 and then H2", "what_changes": "the film or its face", "about": "These values are gathered from the members' own records, and the series may have further members that aren't given here. A pair of members is compared in the methods that have both. The methods disagree on it if two put it in opposite orders, each by more than any stated margin, and it's otherwise too close to tell if one is within that margin. Signs are counted likewise. A percentage is null where the mean size is within the margin. Agreement between methods doesn't show that they're right.", "quantities": [{"quantity": "the lowest temperature at which the film grows, limited or not, in K", "methods_and_checks": ["Our own mean-field simulations of thermal ALD on one face of the film, every 25 °C from 50 to 650 °C, with rate constants from plane-wave DFT: rev-vdW-DF2's structures and vibrations, and each functional's single points. Doses are 10 Pa of the precursor for 2 s and 100 Pa of each co-reactant for 10 s. optB88-vdW is close kin to rev-vdW-DF2, and RPBE has no dispersion, which can give a molecule a false barrier to landing. The model has only the film's own surface and buries free carbon only where a quantity says so, so it can miss the decomposition that ends a real window. It assumes that by-products never return, so that an uphill cycle can run, that a dose of Si or B limits itself, and that just one layer of a compound film can react in a cycle, and mixes freely. It also assumes that H and a co-reactant's own species don't crowd the precursor's, though in DFT's layers they do. Many windows rest on that, so a note gives rev-vdW-DF2's value with shared crowding where it differs. Each cycle has its own list of steps, whose choice can change a carbon-bearing precursor's growth hundreds of times, and decide whether there is any. A full layer can jam, since a step's products need their whole size in it, which can give a false lack of growth. Growth can be very sensitive to those sizes: making one residue 7% smaller cut one cycle's a hundredfold, and giving fragments that differ only in H their own sizes, in place of one, moved some onsets by over 200 K, in several functionals alike. Growth counts as the film's where it's near its composition, the precursor doesn't go on depositing with its residues, and no one foreign solid stays favoured, with over one atom a nm² of its foreign elements on the face, through all the doses (in unlimited growth, the precursor's) of the last cycle, or of most of the last ones where they swing. One usually is after some dose, so a real film may be impure. Growth doesn't count as self-limited where a longer dose of the precursor, or of a co-reactant with Al or Zn, was found to raise the deposit steeply, to several layers. All four functionals put every checked deposition from a halide, a carbonyl or RuO4 too far uphill, by about half of its enthalpy's mean size, so a lack of growth, or etching, may be false even where they agree. This model missed our pass mark against published processes (70% of each outcome right, and temperatures within 50 K, better than guessing their median and 75% in order). So did an earlier version, whose cases guided its changes. It ran at its own doses, on flat faces, and is fitted to no case, but wasn't built blind to any. Growth counted, self-limited or not, at any temperature that the paper tried, unless one foreign solid stayed favoured. The figures are rev-vdW-DF2's. Its new cases are too few for a pass. Of 6 processes that grew the metal, it grew it in 3, but all of those are just old cases with one more dose. In 6 that grew an oxide or a nitride, it grew no metal, but nothing else either. For 7 precursors, its temperatures of decomposition were a mean 219 K from the published ones (42% of the absolute temperature; +162 K with its sign), or 120 K (23%; +40 K) if their carbon can become graphite, against 85 K for guessing their median. Many of the published ones are only upper bounds, and one is disputed. On the old cases, which are no test of the changes, it grew the metal in 19 of the 24 that did (RPBE in 4, and rev-vdW-DF2 in 2 if every adsorbate crowds every other), and wrongly in 3 of the 11 that didn't. It was off by 78 K (16%; +58 K) in 18 lowest reported temperatures of growth, against 47 K for guessing, and by 267 K (50%; +255 K) in 8 of decomposition, or 126 K (24%; +37 K) with graphite, against 86 K. Temperatures outside 50 to 650 °C count as those ends, and without graphite 9 of the 15 precursors didn't decompose below 650 °C. Most of the processes that grew the metal burn the ligands of Ru, Rh or Ir, and none confirms the model's growth from a chloride, or of a silicide or an aluminide. The model also missed our pass mark on published processes for Co, Cu, Ni, Pt, W and four nitrides, with no silicide or aluminide among them. They were listed beforehand, but the model was then changed after runs on closely related cycles, and a few weren't calculated. In rev-vdW-DF2 it grew the metal in 13 of 15 that did (7 if every adsorbate crowds every other, and 4 in RPBE), though two of those were only a Cu precursor's own decomposition. The count stayed at 13 until more of nitrogen's steps were added, which made it 14, but that came after these results had been seen, so the gain is no test. It grew the metal in just 2 of 12 more that had been set aside as poorer tests. It grew a conducting nitride in 2 of 10 that did, and only from 450 °C. Of 28 that gave an oxide, another nitride or nothing, it wrongly grew the conductor in 11 (4 with that crowding), and nothing in 14. With O₂ or O₃ as the only co-reactant, all 12 processes of Co, Cu, Ni and W really gave oxides, but it gave the metal in 7. It was off by a mean 122 K (23% of the absolute temperature; +89 K with its sign) in 11 lowest reported temperatures of growth, most of all on the nitrides, against 79 K for guessing their median. In 11 temperatures of decomposition, many only bounds and none on Cu or Ni, it was off by 264 K (51%; +264 K), or 135 K (26%; +84 K) with graphite, against 66 K. Those figures count as 650 °C the 2 that didn't grow below that, and the 7 that didn't decompose (1 with graphite)."], "members": [{"member": "Ru(0001)", "note": "None up to 923 K in RPBE. With shared crowding, 573 K. The cycles already deposit from 423 K in optB88-vdW (solid C), and only the favouring of that solid keeps this from counting. How much of it would form wasn't calculated. At 300 °C rev-vdW-DF2 favours solid C after Ru(Me-amd)2(CO)2, by 1.02 eV an atom; and RuO2 after O3, by 0.80 eV an atom. The model keeps such atoms on top, for another dose to remove, so a real film may be less pure, or that solid. As the precursor lands, a ligand already lets go of much of its hold on the metal, so its binding includes that, and its first barriers aren't those of the whole molecule. Whether a search finds such a form is partly chance, and can make similar precursors' binding differ by over 2 eV. The precursor's carbon has no sink in the model's main runs, so any that stays shuts the face, and limits the growth by assumption. A lack of deposition by the precursor alone, or a window's upper end, is therefore no sign that it's stable. In the other limit, if its carbon can also become graphite with no barrier, which may be too easy, the precursor alone first goes on depositing at 175 °C in rev-vdW-DF2. Only bare C atoms and chains become graphite, so any other fragments can jam the face, and delay that by over 100 K. At 225 °C in r²SCAN+rVV10 the cycles don't settle, but swing, and their mean is given. Such swings need the model's uniform layer, and may not be real. Up to 400 °C the film is etched as RuO4 in only some functionals (350 to 400 °C in RPBE), so that may be their error.", "rev-vdW-DF2": 448.0, "r²SCAN+rVV10": 498.0, "optB88-vdW": 448.0}, {"member": "Ru(10-11)", "note": "None up to 923 K in RPBE. With shared crowding, 523 K. The cycles already deposit from 373 K in rev-vdW-DF2 (solid C) and 398 K in r²SCAN+rVV10 (solid C), and only the favouring of that solid keeps this from counting. How much of it would form wasn't calculated. At 275 °C rev-vdW-DF2 favours solid C after Ru(Me-amd)2(CO)2, by 0.75 eV an atom; and RuO2 after O3, by 0.73 eV an atom. The model keeps such atoms on top, for another dose to remove, so a real film may be less pure, or that solid. As the precursor lands, a ligand already lets go of much of its hold on the metal, so its binding includes that, and its first barriers aren't those of the whole molecule. Whether a search finds such a form is partly chance, and can make similar precursors' binding differ by over 2 eV. The precursor's carbon has no sink in the model's main runs, so any that stays shuts the face, and limits the growth by assumption. A lack of deposition by the precursor alone, or a window's upper end, is therefore no sign that it's stable. In the other limit, if its carbon can also become graphite with no barrier, which may be too easy, the precursor alone first goes on depositing at 125 °C in rev-vdW-DF2. Only bare C atoms and chains become graphite, so any other fragments can jam the face, and delay that by over 100 K. RuO3 leaves as fast as its vapour pressure in the model allows at 650 °C in r²SCAN+rVV10. That rate is an upper bound, and the pressure can be several powers of ten off, so any etching, onset or end of growth there is unsure. Up to 400 °C the film is etched as RuO4 in only some functionals (375 to 400 °C in RPBE), so that may be their error. Near or below the simulated amounts of O*, DFT's layers rebuild the face or react, so their saturation is unsure, and a real face may go on reacting.", "rev-vdW-DF2": 398.0, "r²SCAN+rVV10": 423.0, "optB88-vdW": 373.0}, {"member": "Ru(10-15)", "note": "Perhaps lower in optB88-vdW. With shared crowding, none. At 250 °C rev-vdW-DF2 favours solid C after Ru(Me-amd)2(CO)2, by 0.62 eV an atom; and RuO2 after O3, by 0.72 eV an atom. The model keeps such atoms on top, for another dose to remove, so a real film may be less pure, or that solid. In the model all sites are alike, and each fragment and top has the best place that was found, so on this face every site can act as the step's edge, and the terraces have no paths of their own. As the precursor lands, a ligand already lets go of much of its hold on the metal, so its binding includes that, and its first barriers aren't those of the whole molecule. Whether a search finds such a form is partly chance, and can make similar precursors' binding differ by over 2 eV. The precursor's carbon has no sink in the model's main runs, so any that stays shuts the face, and limits the growth by assumption. A lack of deposition by the precursor alone, or a window's upper end, is therefore no sign that it's stable. In the other limit, if its carbon can also become graphite with no barrier, which may be too easy, the precursor alone first goes on depositing at 125 °C in rev-vdW-DF2. Only bare C atoms and chains become graphite, so any other fragments can jam the face, and delay that by over 100 K. RuO2 or RuO3 leaves as fast as its vapour pressure in the model allows at 550 to 650 °C in rev-vdW-DF2; 600 to 650 °C in r²SCAN+rVV10; 525 to 650 °C in optB88-vdW; 400 to 600 °C in RPBE. That rate is an upper bound, and the pressure can be several powers of ten off, so any etching, onset or end of growth there is unsure. Growth counts as self-limited at 125 and 250 to 500 °C in optB88-vdW, though it's unlimited at a lower temperature. Only thresholds tell the two apart, so it may still rise in step with the dose. Growth counts as self-limited at 200 to 275 °C in rev-vdW-DF2, but may not be saturated, since at up to 100 K less the deposit rises steeply with a longer dose. Up to 400 °C the film is etched as RuO4 in only some functionals (300 to 400 °C in RPBE), so that may be their error.", "rev-vdW-DF2": 348.0, "r²SCAN+rVV10": 423.0, "optB88-vdW": 323.0, "RPBE": 373.0}], "agreement": {"margin": 25.0, "all methods but RPBE": {"on_each_member's_sign": {"agree": 3, "disagree": 0}, "on_each_pair's_order": {"agree": 2, "disagree": 0, "too_close_to_tell": 1}}, "all methods": {"on_each_member's_sign": {"agree": 3, "disagree": 0}, "on_each_pair's_order": {"agree": 2, "disagree": 0, "too_close_to_tell": 1}}, "r²SCAN+rVV10 against rev-vdW-DF2": {"on_each_member's_sign": {"agree": 3, "disagree": 0}, "on_each_pair's_order": {"agree": 2, "disagree": 0, "too_close_to_tell": 1}, "mean_difference": 50.0, "mean_absolute_difference_as_percent_of_the_mean_size": 12.6, "mean_absolute_difference_in_changes_between_members_as_percent_of_their_mean_size": 50.0}, "optB88-vdW against rev-vdW-DF2": {"on_each_member's_sign": {"agree": 3, "disagree": 0}, "on_each_pair's_order": {"agree": 3, "disagree": 0}, "mean_difference": -16.7, "mean_absolute_difference_as_percent_of_the_mean_size": 4.2, "mean_absolute_difference_in_changes_between_members_as_percent_of_their_mean_size": 25.0}}}, {"quantity": "the lowest temperature at which one dose of the precursor by itself leaves a C atom a nm² in broken ligands, in K", "methods_and_checks": ["Our own mean-field simulations of thermal ALD on one face of the film, every 25 °C from 50 to 650 °C, with rate constants from plane-wave DFT: rev-vdW-DF2's structures and vibrations, and each functional's single points. Doses are 10 Pa of the precursor for 2 s and 100 Pa of each co-reactant for 10 s. optB88-vdW is close kin to rev-vdW-DF2, and RPBE has no dispersion, which can give a molecule a false barrier to landing. The model has only the film's own surface and buries free carbon only where a quantity says so, so it can miss the decomposition that ends a real window. It assumes that by-products never return, so that an uphill cycle can run, that a dose of Si or B limits itself, and that just one layer of a compound film can react in a cycle, and mixes freely. It also assumes that H and a co-reactant's own species don't crowd the precursor's, though in DFT's layers they do. Many windows rest on that, so a note gives rev-vdW-DF2's value with shared crowding where it differs. Each cycle has its own list of steps, whose choice can change a carbon-bearing precursor's growth hundreds of times, and decide whether there is any. A full layer can jam, since a step's products need their whole size in it, which can give a false lack of growth. Growth can be very sensitive to those sizes: making one residue 7% smaller cut one cycle's a hundredfold, and giving fragments that differ only in H their own sizes, in place of one, moved some onsets by over 200 K, in several functionals alike. Growth counts as the film's where it's near its composition, the precursor doesn't go on depositing with its residues, and no one foreign solid stays favoured, with over one atom a nm² of its foreign elements on the face, through all the doses (in unlimited growth, the precursor's) of the last cycle, or of most of the last ones where they swing. One usually is after some dose, so a real film may be impure. Growth doesn't count as self-limited where a longer dose of the precursor, or of a co-reactant with Al or Zn, was found to raise the deposit steeply, to several layers. All four functionals put every checked deposition from a halide, a carbonyl or RuO4 too far uphill, by about half of its enthalpy's mean size, so a lack of growth, or etching, may be false even where they agree. This model missed our pass mark against published processes (70% of each outcome right, and temperatures within 50 K, better than guessing their median and 75% in order). So did an earlier version, whose cases guided its changes. It ran at its own doses, on flat faces, and is fitted to no case, but wasn't built blind to any. Growth counted, self-limited or not, at any temperature that the paper tried, unless one foreign solid stayed favoured. The figures are rev-vdW-DF2's. Its new cases are too few for a pass. Of 6 processes that grew the metal, it grew it in 3, but all of those are just old cases with one more dose. In 6 that grew an oxide or a nitride, it grew no metal, but nothing else either. For 7 precursors, its temperatures of decomposition were a mean 219 K from the published ones (42% of the absolute temperature; +162 K with its sign), or 120 K (23%; +40 K) if their carbon can become graphite, against 85 K for guessing their median. Many of the published ones are only upper bounds, and one is disputed. On the old cases, which are no test of the changes, it grew the metal in 19 of the 24 that did (RPBE in 4, and rev-vdW-DF2 in 2 if every adsorbate crowds every other), and wrongly in 3 of the 11 that didn't. It was off by 78 K (16%; +58 K) in 18 lowest reported temperatures of growth, against 47 K for guessing, and by 267 K (50%; +255 K) in 8 of decomposition, or 126 K (24%; +37 K) with graphite, against 86 K. Temperatures outside 50 to 650 °C count as those ends, and without graphite 9 of the 15 precursors didn't decompose below 650 °C. Most of the processes that grew the metal burn the ligands of Ru, Rh or Ir, and none confirms the model's growth from a chloride, or of a silicide or an aluminide. The model also missed our pass mark on published processes for Co, Cu, Ni, Pt, W and four nitrides, with no silicide or aluminide among them. They were listed beforehand, but the model was then changed after runs on closely related cycles, and a few weren't calculated. In rev-vdW-DF2 it grew the metal in 13 of 15 that did (7 if every adsorbate crowds every other, and 4 in RPBE), though two of those were only a Cu precursor's own decomposition. The count stayed at 13 until more of nitrogen's steps were added, which made it 14, but that came after these results had been seen, so the gain is no test. It grew the metal in just 2 of 12 more that had been set aside as poorer tests. It grew a conducting nitride in 2 of 10 that did, and only from 450 °C. Of 28 that gave an oxide, another nitride or nothing, it wrongly grew the conductor in 11 (4 with that crowding), and nothing in 14. With O₂ or O₃ as the only co-reactant, all 12 processes of Co, Cu, Ni and W really gave oxides, but it gave the metal in 7. It was off by a mean 122 K (23% of the absolute temperature; +89 K with its sign) in 11 lowest reported temperatures of growth, most of all on the nitrides, against 79 K for guessing their median. In 11 temperatures of decomposition, many only bounds and none on Cu or Ni, it was off by 264 K (51%; +264 K), or 135 K (26%; +84 K) with graphite, against 66 K. Those figures count as 650 °C the 2 that didn't grow below that, and the 7 that didn't decompose (1 with graphite)."], "members": [{"member": "Ru(0001)", "note": "Perhaps lower in rev-vdW-DF2, r²SCAN+rVV10, optB88-vdW and RPBE. As the precursor lands, a ligand already lets go of much of its hold on the metal, so its binding includes that, and its first barriers aren't those of the whole molecule. Whether a search finds such a form is partly chance, and can make similar precursors' binding differ by over 2 eV. The precursor's carbon has no sink in the model's main runs, so any that stays shuts the face, and limits the growth by assumption. A lack of deposition by the precursor alone, or a window's upper end, is therefore no sign that it's stable. In the other limit, if its carbon can also become graphite with no barrier, which may be too easy, the precursor alone first goes on depositing at 175 °C in rev-vdW-DF2. Only bare C atoms and chains become graphite, so any other fragments can jam the face, and delay that by over 100 K.", "rev-vdW-DF2": 323.0, "r²SCAN+rVV10": 323.0, "optB88-vdW": 323.0, "RPBE": 323.0}, {"member": "Ru(10-11)", "note": "Perhaps lower in rev-vdW-DF2, r²SCAN+rVV10, optB88-vdW and RPBE. As the precursor lands, a ligand already lets go of much of its hold on the metal, so its binding includes that, and its first barriers aren't those of the whole molecule. Whether a search finds such a form is partly chance, and can make similar precursors' binding differ by over 2 eV. The precursor's carbon has no sink in the model's main runs, so any that stays shuts the face, and limits the growth by assumption. A lack of deposition by the precursor alone, or a window's upper end, is therefore no sign that it's stable. In the other limit, if its carbon can also become graphite with no barrier, which may be too easy, the precursor alone first goes on depositing at 125 °C in rev-vdW-DF2. Only bare C atoms and chains become graphite, so any other fragments can jam the face, and delay that by over 100 K. Near or below the simulated amounts of O*, DFT's layers rebuild the face or react, so their saturation is unsure, and a real face may go on reacting.", "rev-vdW-DF2": 323.0, "r²SCAN+rVV10": 323.0, "optB88-vdW": 323.0, "RPBE": 323.0}, {"member": "Ru(10-15)", "note": "Perhaps lower in rev-vdW-DF2, r²SCAN+rVV10, optB88-vdW and RPBE. In the model all sites are alike, and each fragment and top has the best place that was found, so on this face every site can act as the step's edge, and the terraces have no paths of their own. As the precursor lands, a ligand already lets go of much of its hold on the metal, so its binding includes that, and its first barriers aren't those of the whole molecule. Whether a search finds such a form is partly chance, and can make similar precursors' binding differ by over 2 eV. The precursor's carbon has no sink in the model's main runs, so any that stays shuts the face, and limits the growth by assumption. A lack of deposition by the precursor alone, or a window's upper end, is therefore no sign that it's stable. In the other limit, if its carbon can also become graphite with no barrier, which may be too easy, the precursor alone first goes on depositing at 125 °C in rev-vdW-DF2. Only bare C atoms and chains become graphite, so any other fragments can jam the face, and delay that by over 100 K.", "rev-vdW-DF2": 323.0, "r²SCAN+rVV10": 323.0, "optB88-vdW": 323.0, "RPBE": 323.0}], "agreement": {"margin": 25.0, "all methods but RPBE": {"on_each_member's_sign": {"agree": 3, "disagree": 0}, "on_each_pair's_order": {"agree": 0, "disagree": 0, "too_close_to_tell": 3}}, "all methods": {"on_each_member's_sign": {"agree": 3, "disagree": 0}, "on_each_pair's_order": {"agree": 0, "disagree": 0, "too_close_to_tell": 3}}, "r²SCAN+rVV10 against rev-vdW-DF2": {"on_each_member's_sign": {"agree": 3, "disagree": 0}, "on_each_pair's_order": {"agree": 0, "disagree": 0, "too_close_to_tell": 3}, "mean_difference": 0.0, "mean_absolute_difference_as_percent_of_the_mean_size": 0.0, "mean_absolute_difference_in_changes_between_members_as_percent_of_their_mean_size": null}, "optB88-vdW against rev-vdW-DF2": {"on_each_member's_sign": {"agree": 3, "disagree": 0}, "on_each_pair's_order": {"agree": 0, "disagree": 0, "too_close_to_tell": 3}, "mean_difference": 0.0, "mean_absolute_difference_as_percent_of_the_mean_size": 0.0, "mean_absolute_difference_in_changes_between_members_as_percent_of_their_mean_size": null}, "RPBE against rev-vdW-DF2": {"on_each_member's_sign": {"agree": 3, "disagree": 0}, "on_each_pair's_order": {"agree": 0, "disagree": 0, "too_close_to_tell": 3}, "mean_difference": 0.0, "mean_absolute_difference_as_percent_of_the_mean_size": 0.0, "mean_absolute_difference_in_changes_between_members_as_percent_of_their_mean_size": null}}}, {"quantity": "the lowest temperature at which the precursor by itself goes on depositing if its carbon can also become graphite with no barrier, in K", "methods_and_checks": ["Our own mean-field simulations of thermal ALD on one face of the film, every 25 °C from 50 to 650 °C, with rate constants from plane-wave DFT: rev-vdW-DF2's structures and vibrations, and each functional's single points. Doses are 10 Pa of the precursor for 2 s and 100 Pa of each co-reactant for 10 s. optB88-vdW is close kin to rev-vdW-DF2, and RPBE has no dispersion, which can give a molecule a false barrier to landing. The model has only the film's own surface and buries free carbon only where a quantity says so, so it can miss the decomposition that ends a real window. It assumes that by-products never return, so that an uphill cycle can run, that a dose of Si or B limits itself, and that just one layer of a compound film can react in a cycle, and mixes freely. It also assumes that H and a co-reactant's own species don't crowd the precursor's, though in DFT's layers they do. Many windows rest on that, so a note gives rev-vdW-DF2's value with shared crowding where it differs. Each cycle has its own list of steps, whose choice can change a carbon-bearing precursor's growth hundreds of times, and decide whether there is any. A full layer can jam, since a step's products need their whole size in it, which can give a false lack of growth. Growth can be very sensitive to those sizes: making one residue 7% smaller cut one cycle's a hundredfold, and giving fragments that differ only in H their own sizes, in place of one, moved some onsets by over 200 K, in several functionals alike. Growth counts as the film's where it's near its composition, the precursor doesn't go on depositing with its residues, and no one foreign solid stays favoured, with over one atom a nm² of its foreign elements on the face, through all the doses (in unlimited growth, the precursor's) of the last cycle, or of most of the last ones where they swing. One usually is after some dose, so a real film may be impure. Growth doesn't count as self-limited where a longer dose of the precursor, or of a co-reactant with Al or Zn, was found to raise the deposit steeply, to several layers. All four functionals put every checked deposition from a halide, a carbonyl or RuO4 too far uphill, by about half of its enthalpy's mean size, so a lack of growth, or etching, may be false even where they agree. This model missed our pass mark against published processes (70% of each outcome right, and temperatures within 50 K, better than guessing their median and 75% in order). So did an earlier version, whose cases guided its changes. It ran at its own doses, on flat faces, and is fitted to no case, but wasn't built blind to any. Growth counted, self-limited or not, at any temperature that the paper tried, unless one foreign solid stayed favoured. The figures are rev-vdW-DF2's. Its new cases are too few for a pass. Of 6 processes that grew the metal, it grew it in 3, but all of those are just old cases with one more dose. In 6 that grew an oxide or a nitride, it grew no metal, but nothing else either. For 7 precursors, its temperatures of decomposition were a mean 219 K from the published ones (42% of the absolute temperature; +162 K with its sign), or 120 K (23%; +40 K) if their carbon can become graphite, against 85 K for guessing their median. Many of the published ones are only upper bounds, and one is disputed. On the old cases, which are no test of the changes, it grew the metal in 19 of the 24 that did (RPBE in 4, and rev-vdW-DF2 in 2 if every adsorbate crowds every other), and wrongly in 3 of the 11 that didn't. It was off by 78 K (16%; +58 K) in 18 lowest reported temperatures of growth, against 47 K for guessing, and by 267 K (50%; +255 K) in 8 of decomposition, or 126 K (24%; +37 K) with graphite, against 86 K. Temperatures outside 50 to 650 °C count as those ends, and without graphite 9 of the 15 precursors didn't decompose below 650 °C. Most of the processes that grew the metal burn the ligands of Ru, Rh or Ir, and none confirms the model's growth from a chloride, or of a silicide or an aluminide. The model also missed our pass mark on published processes for Co, Cu, Ni, Pt, W and four nitrides, with no silicide or aluminide among them. They were listed beforehand, but the model was then changed after runs on closely related cycles, and a few weren't calculated. In rev-vdW-DF2 it grew the metal in 13 of 15 that did (7 if every adsorbate crowds every other, and 4 in RPBE), though two of those were only a Cu precursor's own decomposition. The count stayed at 13 until more of nitrogen's steps were added, which made it 14, but that came after these results had been seen, so the gain is no test. It grew the metal in just 2 of 12 more that had been set aside as poorer tests. It grew a conducting nitride in 2 of 10 that did, and only from 450 °C. Of 28 that gave an oxide, another nitride or nothing, it wrongly grew the conductor in 11 (4 with that crowding), and nothing in 14. With O₂ or O₃ as the only co-reactant, all 12 processes of Co, Cu, Ni and W really gave oxides, but it gave the metal in 7. It was off by a mean 122 K (23% of the absolute temperature; +89 K with its sign) in 11 lowest reported temperatures of growth, most of all on the nitrides, against 79 K for guessing their median. In 11 temperatures of decomposition, many only bounds and none on Cu or Ni, it was off by 264 K (51%; +264 K), or 135 K (26%; +84 K) with graphite, against 66 K. Those figures count as 650 °C the 2 that didn't grow below that, and the 7 that didn't decompose (1 with graphite)."], "members": [{"member": "Ru(0001)", "note": "No temperature can be given in RPBE. As the precursor lands, a ligand already lets go of much of its hold on the metal, so its binding includes that, and its first barriers aren't those of the whole molecule. Whether a search finds such a form is partly chance, and can make similar precursors' binding differ by over 2 eV. The precursor's carbon has no sink in the model's main runs, so any that stays shuts the face, and limits the growth by assumption. A lack of deposition by the precursor alone, or a window's upper end, is therefore no sign that it's stable. In the other limit, if its carbon can also become graphite with no barrier, which may be too easy, the precursor alone first goes on depositing at 175 °C in rev-vdW-DF2. Only bare C atoms and chains become graphite, so any other fragments can jam the face, and delay that by over 100 K.", "rev-vdW-DF2": 448.0, "r²SCAN+rVV10": 473.0, "optB88-vdW": 448.0}, {"member": "Ru(10-11)", "note": "No temperature can be given in RPBE. With shared crowding, 423 K. As the precursor lands, a ligand already lets go of much of its hold on the metal, so its binding includes that, and its first barriers aren't those of the whole molecule. Whether a search finds such a form is partly chance, and can make similar precursors' binding differ by over 2 eV. The precursor's carbon has no sink in the model's main runs, so any that stays shuts the face, and limits the growth by assumption. A lack of deposition by the precursor alone, or a window's upper end, is therefore no sign that it's stable. In the other limit, if its carbon can also become graphite with no barrier, which may be too easy, the precursor alone first goes on depositing at 125 °C in rev-vdW-DF2. Only bare C atoms and chains become graphite, so any other fragments can jam the face, and delay that by over 100 K. Near or below the simulated amounts of O*, DFT's layers rebuild the face or react, so their saturation is unsure, and a real face may go on reacting.", "rev-vdW-DF2": 398.0, "r²SCAN+rVV10": 448.0, "optB88-vdW": 398.0}, {"member": "Ru(10-15)", "note": "With shared crowding, 348 K. In the model all sites are alike, and each fragment and top has the best place that was found, so on this face every site can act as the step's edge, and the terraces have no paths of their own. As the precursor lands, a ligand already lets go of much of its hold on the metal, so its binding includes that, and its first barriers aren't those of the whole molecule. Whether a search finds such a form is partly chance, and can make similar precursors' binding differ by over 2 eV. The precursor's carbon has no sink in the model's main runs, so any that stays shuts the face, and limits the growth by assumption. A lack of deposition by the precursor alone, or a window's upper end, is therefore no sign that it's stable. In the other limit, if its carbon can also become graphite with no barrier, which may be too easy, the precursor alone first goes on depositing at 125 °C in rev-vdW-DF2. Only bare C atoms and chains become graphite, so any other fragments can jam the face, and delay that by over 100 K.", "rev-vdW-DF2": 398.0, "r²SCAN+rVV10": 423.0, "optB88-vdW": 448.0, "RPBE": 398.0}], "agreement": {"margin": 25.0, "all methods but RPBE": {"on_each_member's_sign": {"agree": 3, "disagree": 0}, "on_each_pair's_order": {"agree": 0, "disagree": 0, "too_close_to_tell": 3}}, "all methods": {"on_each_member's_sign": {"agree": 3, "disagree": 0}, "on_each_pair's_order": {"agree": 0, "disagree": 0, "too_close_to_tell": 3}}, "r²SCAN+rVV10 against rev-vdW-DF2": {"on_each_member's_sign": {"agree": 3, "disagree": 0}, "on_each_pair's_order": {"agree": 1, "disagree": 0, "too_close_to_tell": 2}, "mean_difference": 33.3, "mean_absolute_difference_as_percent_of_the_mean_size": 8.0, "mean_absolute_difference_in_changes_between_members_as_percent_of_their_mean_size": 50.0}, "optB88-vdW against rev-vdW-DF2": {"on_each_member's_sign": {"agree": 3, "disagree": 0}, "on_each_pair's_order": {"agree": 1, "disagree": 0, "too_close_to_tell": 2}, "mean_difference": 16.7, "mean_absolute_difference_as_percent_of_the_mean_size": 4.0, "mean_absolute_difference_in_changes_between_members_as_percent_of_their_mean_size": 100.0}}}, {"quantity": "the width of the film's window of self-limited growth up to 400 °C, in K (25 for each temperature in it)", "methods_and_checks": ["Our own mean-field simulations of thermal ALD on one face of the film, every 25 °C from 50 to 650 °C, with rate constants from plane-wave DFT: rev-vdW-DF2's structures and vibrations, and each functional's single points. Doses are 10 Pa of the precursor for 2 s and 100 Pa of each co-reactant for 10 s. optB88-vdW is close kin to rev-vdW-DF2, and RPBE has no dispersion, which can give a molecule a false barrier to landing. The model has only the film's own surface and buries free carbon only where a quantity says so, so it can miss the decomposition that ends a real window. It assumes that by-products never return, so that an uphill cycle can run, that a dose of Si or B limits itself, and that just one layer of a compound film can react in a cycle, and mixes freely. It also assumes that H and a co-reactant's own species don't crowd the precursor's, though in DFT's layers they do. Many windows rest on that, so a note gives rev-vdW-DF2's value with shared crowding where it differs. Each cycle has its own list of steps, whose choice can change a carbon-bearing precursor's growth hundreds of times, and decide whether there is any. A full layer can jam, since a step's products need their whole size in it, which can give a false lack of growth. Growth can be very sensitive to those sizes: making one residue 7% smaller cut one cycle's a hundredfold, and giving fragments that differ only in H their own sizes, in place of one, moved some onsets by over 200 K, in several functionals alike. Growth counts as the film's where it's near its composition, the precursor doesn't go on depositing with its residues, and no one foreign solid stays favoured, with over one atom a nm² of its foreign elements on the face, through all the doses (in unlimited growth, the precursor's) of the last cycle, or of most of the last ones where they swing. One usually is after some dose, so a real film may be impure. Growth doesn't count as self-limited where a longer dose of the precursor, or of a co-reactant with Al or Zn, was found to raise the deposit steeply, to several layers. All four functionals put every checked deposition from a halide, a carbonyl or RuO4 too far uphill, by about half of its enthalpy's mean size, so a lack of growth, or etching, may be false even where they agree. This model missed our pass mark against published processes (70% of each outcome right, and temperatures within 50 K, better than guessing their median and 75% in order). So did an earlier version, whose cases guided its changes. It ran at its own doses, on flat faces, and is fitted to no case, but wasn't built blind to any. Growth counted, self-limited or not, at any temperature that the paper tried, unless one foreign solid stayed favoured. The figures are rev-vdW-DF2's. Its new cases are too few for a pass. Of 6 processes that grew the metal, it grew it in 3, but all of those are just old cases with one more dose. In 6 that grew an oxide or a nitride, it grew no metal, but nothing else either. For 7 precursors, its temperatures of decomposition were a mean 219 K from the published ones (42% of the absolute temperature; +162 K with its sign), or 120 K (23%; +40 K) if their carbon can become graphite, against 85 K for guessing their median. Many of the published ones are only upper bounds, and one is disputed. On the old cases, which are no test of the changes, it grew the metal in 19 of the 24 that did (RPBE in 4, and rev-vdW-DF2 in 2 if every adsorbate crowds every other), and wrongly in 3 of the 11 that didn't. It was off by 78 K (16%; +58 K) in 18 lowest reported temperatures of growth, against 47 K for guessing, and by 267 K (50%; +255 K) in 8 of decomposition, or 126 K (24%; +37 K) with graphite, against 86 K. Temperatures outside 50 to 650 °C count as those ends, and without graphite 9 of the 15 precursors didn't decompose below 650 °C. Most of the processes that grew the metal burn the ligands of Ru, Rh or Ir, and none confirms the model's growth from a chloride, or of a silicide or an aluminide. The model also missed our pass mark on published processes for Co, Cu, Ni, Pt, W and four nitrides, with no silicide or aluminide among them. They were listed beforehand, but the model was then changed after runs on closely related cycles, and a few weren't calculated. In rev-vdW-DF2 it grew the metal in 13 of 15 that did (7 if every adsorbate crowds every other, and 4 in RPBE), though two of those were only a Cu precursor's own decomposition. The count stayed at 13 until more of nitrogen's steps were added, which made it 14, but that came after these results had been seen, so the gain is no test. It grew the metal in just 2 of 12 more that had been set aside as poorer tests. It grew a conducting nitride in 2 of 10 that did, and only from 450 °C. Of 28 that gave an oxide, another nitride or nothing, it wrongly grew the conductor in 11 (4 with that crowding), and nothing in 14. With O₂ or O₃ as the only co-reactant, all 12 processes of Co, Cu, Ni and W really gave oxides, but it gave the metal in 7. It was off by a mean 122 K (23% of the absolute temperature; +89 K with its sign) in 11 lowest reported temperatures of growth, most of all on the nitrides, against 79 K for guessing their median. In 11 temperatures of decomposition, many only bounds and none on Cu or Ni, it was off by 264 K (51%; +264 K), or 135 K (26%; +84 K) with graphite, against 66 K. Those figures count as 650 °C the 2 that didn't grow below that, and the 7 that didn't decompose (1 with graphite)."], "members": [{"member": "Ru(0001)", "note": "With shared crowding, 100 K. The precursor's own deposition leaves 0 K of rev-vdW-DF2's window if its carbon can also become graphite with no barrier. At 300 °C rev-vdW-DF2 favours solid C after Ru(Me-amd)2(CO)2, by 1.02 eV an atom; and RuO2 after O3, by 0.80 eV an atom. The model keeps such atoms on top, for another dose to remove, so a real film may be less pure, or that solid. As the precursor lands, a ligand already lets go of much of its hold on the metal, so its binding includes that, and its first barriers aren't those of the whole molecule. Whether a search finds such a form is partly chance, and can make similar precursors' binding differ by over 2 eV. The precursor's carbon has no sink in the model's main runs, so any that stays shuts the face, and limits the growth by assumption. A lack of deposition by the precursor alone, or a window's upper end, is therefore no sign that it's stable. In the other limit, if its carbon can also become graphite with no barrier, which may be too easy, the precursor alone first goes on depositing at 175 °C in rev-vdW-DF2. Only bare C atoms and chains become graphite, so any other fragments can jam the face, and delay that by over 100 K. At 225 °C in r²SCAN+rVV10 the cycles don't settle, but swing, and their mean is given. Such swings need the model's uniform layer, and may not be real. Up to 400 °C the film is etched as RuO4 in only some functionals (350 to 400 °C in RPBE), so that may be their error.", "rev-vdW-DF2": 250.0, "r²SCAN+rVV10": 200.0, "optB88-vdW": 250.0, "RPBE": 0.0}, {"member": "Ru(10-11)", "note": "With shared crowding, 175 K. The precursor's own deposition leaves 0 K of rev-vdW-DF2's window if its carbon can also become graphite with no barrier. At 275 °C rev-vdW-DF2 favours solid C after Ru(Me-amd)2(CO)2, by 0.75 eV an atom; and RuO2 after O3, by 0.73 eV an atom. The model keeps such atoms on top, for another dose to remove, so a real film may be less pure, or that solid. As the precursor lands, a ligand already lets go of much of its hold on the metal, so its binding includes that, and its first barriers aren't those of the whole molecule. Whether a search finds such a form is partly chance, and can make similar precursors' binding differ by over 2 eV. The precursor's carbon has no sink in the model's main runs, so any that stays shuts the face, and limits the growth by assumption. A lack of deposition by the precursor alone, or a window's upper end, is therefore no sign that it's stable. In the other limit, if its carbon can also become graphite with no barrier, which may be too easy, the precursor alone first goes on depositing at 125 °C in rev-vdW-DF2. Only bare C atoms and chains become graphite, so any other fragments can jam the face, and delay that by over 100 K. RuO3 leaves as fast as its vapour pressure in the model allows at 650 °C in r²SCAN+rVV10. That rate is an upper bound, and the pressure can be several powers of ten off, so any etching, onset or end of growth there is unsure. Up to 400 °C the film is etched as RuO4 in only some functionals (375 to 400 °C in RPBE), so that may be their error. Near or below the simulated amounts of O*, DFT's layers rebuild the face or react, so their saturation is unsure, and a real face may go on reacting.", "rev-vdW-DF2": 300.0, "r²SCAN+rVV10": 275.0, "optB88-vdW": 325.0, "RPBE": 0.0}, {"member": "Ru(10-15)", "note": "With shared crowding, 0 K. The precursor's own deposition leaves 50 K of rev-vdW-DF2's window if its carbon can also become graphite with no barrier. At 250 °C rev-vdW-DF2 favours solid C after Ru(Me-amd)2(CO)2, by 0.62 eV an atom; and RuO2 after O3, by 0.72 eV an atom. The model keeps such atoms on top, for another dose to remove, so a real film may be less pure, or that solid. In the model all sites are alike, and each fragment and top has the best place that was found, so on this face every site can act as the step's edge, and the terraces have no paths of their own. As the precursor lands, a ligand already lets go of much of its hold on the metal, so its binding includes that, and its first barriers aren't those of the whole molecule. Whether a search finds such a form is partly chance, and can make similar precursors' binding differ by over 2 eV. The precursor's carbon has no sink in the model's main runs, so any that stays shuts the face, and limits the growth by assumption. A lack of deposition by the precursor alone, or a window's upper end, is therefore no sign that it's stable. In the other limit, if its carbon can also become graphite with no barrier, which may be too easy, the precursor alone first goes on depositing at 125 °C in rev-vdW-DF2. Only bare C atoms and chains become graphite, so any other fragments can jam the face, and delay that by over 100 K. RuO2 or RuO3 leaves as fast as its vapour pressure in the model allows at 550 to 650 °C in rev-vdW-DF2; 600 to 650 °C in r²SCAN+rVV10; 525 to 650 °C in optB88-vdW; 400 to 600 °C in RPBE. That rate is an upper bound, and the pressure can be several powers of ten off, so any etching, onset or end of growth there is unsure. Growth counts as self-limited at 125 and 250 to 500 °C in optB88-vdW, though it's unlimited at a lower temperature. Only thresholds tell the two apart, so it may still rise in step with the dose. Growth counts as self-limited at 200 to 275 °C in rev-vdW-DF2, but may not be saturated, since at up to 100 K less the deposit rises steeply with a longer dose. Up to 400 °C the film is etched as RuO4 in only some functionals (300 to 400 °C in RPBE), so that may be their error.", "rev-vdW-DF2": 275.0, "r²SCAN+rVV10": 275.0, "optB88-vdW": 250.0, "RPBE": 0.0}], "agreement": {"margin": 25.0, "all methods but RPBE": {"on_each_member's_sign": {"agree": 3, "disagree": 0}, "on_each_pair's_order": {"agree": 1, "disagree": 0, "too_close_to_tell": 2}}, "all methods": {"on_each_member's_sign": {"agree": 0, "disagree": 0, "too_close_to_tell": 3}, "on_each_pair's_order": {"agree": 0, "disagree": 0, "too_close_to_tell": 3}}, "r²SCAN+rVV10 against rev-vdW-DF2": {"on_each_member's_sign": {"agree": 3, "disagree": 0}, "on_each_pair's_order": {"agree": 1, "disagree": 0, "too_close_to_tell": 2}, "mean_difference": -25.0, "mean_absolute_difference_as_percent_of_the_mean_size": 9.1, "mean_absolute_difference_in_changes_between_members_as_percent_of_their_mean_size": 100.0}, "optB88-vdW against rev-vdW-DF2": {"on_each_member's_sign": {"agree": 3, "disagree": 0}, "on_each_pair's_order": {"agree": 1, "disagree": 0, "too_close_to_tell": 2}, "mean_difference": 0.0, "mean_absolute_difference_as_percent_of_the_mean_size": 6.1, "mean_absolute_difference_in_changes_between_members_as_percent_of_their_mean_size": 100.0}, "RPBE against rev-vdW-DF2": {"on_each_member's_sign": {"agree": 0, "disagree": 0, "too_close_to_tell": 3}, "on_each_pair's_order": {"agree": 0, "disagree": 0, "too_close_to_tell": 3}, "mean_difference": -275.0, "mean_absolute_difference_as_percent_of_the_mean_size": 100.0, "mean_absolute_difference_in_changes_between_members_as_percent_of_their_mean_size": 100.0}}}]}